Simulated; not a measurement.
{"formula": "Pd5Pt2Cu", "space_group": "Immm", "property": "Bader charges", "method": {"name": "r²SCAN, with Bader's analysis of the density", "program": "our DFT code", "known_error": "In our tests on over 100 crystals, our DFT code's and VASP's mean charges of an element differed by 0.01 e in the median, and by about 0.3 e at most, in perchlorates, where our DFT code's match a calculation with all the electrons."}, "notes": ["Sites are numbered by element in the order of the structure's list, and are given only where an element's atoms differ by 0.05 e or more.", "A Bader charge is not an oxidation state: in a salt it's usually smaller, and in an alloy it also counts how the atoms share the space.", "Our own script averages the atoms' charges, and gives any maximum of the density on a bond between two like atoms of a non-metal or metalloid to those atoms.", "Electrons between the atoms, as in an electride, count as an atom's unless the density has a maximum there.", "The values leave out spin–orbit coupling."], "caution": "The crystal's structure or ground state is in some doubt; see the notes after the results.", "values": {"mean_charges_e": {"Pd": 0.02, "Pt": -0.22, "Cu": 0.36}, "charges_of_unlike_sites_e": {"Pt1": -0.25, "Pt2": -0.19}, "mean_basin_volumes_Å3": {"Pd": 14.6, "Pt": 16.5, "Cu": 11.1}}, "structure": {"cell": {"a": 5.493, "b": 5.502, "c": 7.74}, "sites": [["Pd", "2a", 0, 0, 0], ["Pd", "8k", 0.25, 0.25, 0.25], ["Pt", "2c", 0.5, 0.5, 0], ["Pt", "2d", 0.5, 0, 0.5], ["Cu", "2b", 0, 0.5, 0.5]], "relaxed_in": "r²SCAN", "starting_structure": "a guess, made by putting other elements into another crystal's structure, and relaxing or resizing it with learned potentials"}, "ground_state": {"method": "r²SCAN", "program": "our DFT code", "energy_above_hull_meV_per_atom": 0, "magnetic_order": "none"}, "notes_on_the_results": {"notes": ["The remaining notes are on the crystal's structure and ground state.", "Learned potentials relaxed some other structures of this formula and put them higher, and DFT didn't calculate them, so one may still be lower."]}, "run_times": {"this_property": ["Our DFT code, r²SCAN single point with Bader charges (8 atoms, 9×9×9 k-mesh): 34 s on 4 vCPUs (AMD EPYC)."]}}